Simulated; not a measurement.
{"series": "Adsorption of CO on rutile TiO₂(110)", "what_changes": "how the surface is ended", "about": "These values are gathered from the members' own records, and the series may have further members that aren't given here. A pair of members is compared in the methods that have both. The methods disagree on it if two put it in opposite orders, each by more than any stated margin, and it's otherwise too close to tell if one is within that margin. Signs are counted likewise. A percentage is null where the mean size is within the margin. Agreement between methods doesn't show that they're right.", "quantities": [{"quantity": "adsorption energy, in eV", "methods_and_checks": ["Plane-wave PAW DFT, with one adsorbate in a periodic slab's cell. A learned potential proposed the poses, r²SCAN+rVV10 relaxed the best, and the other functionals took its lowest structure, which they relaxed again on metals and left as it was elsewhere, so another form may be lower in them. Each value is for the lowest structure found in which the adsorbate stays whole, counted from the clean slab and the free adsorbate, and is negative for binding. A member that reacted in every start, or in effect in its lowest structure, is missing. Reactions weren't searched for and no barrier was calculated, so a member with no remark on a lower product may be only metastable too. Members can also differ in their cell, as each one's coverage shows, and unlike surfaces in their slab's thickness and in how fully they're ended."], "members": [{"member": "bare rutile TiO₂(110)", "note": "0.9 per nm²; C bonded to the surface's Ti at 2.41 Å", "r²SCAN+rVV10": -0.57, "rev-vdW-DF2": -0.5, "RPBE-D3": -0.4, "HSE06-D3": -0.57, "ωB97M-V": -0.52}, {"member": "chlorinated rutile TiO₂(110), with 2.6 terminal Cl and 2.6 bridging Cl per nm²", "note": "0.9 per nm²; C bonded to the surface's Ti at 2.44 Å; its class is unchecked against measurements", "r²SCAN+rVV10": -0.62, "rev-vdW-DF2": -0.51, "RPBE-D3": -0.39, "HSE06-D3": -0.6, "ωB97M-V": -0.57}, {"member": "fluorinated rutile TiO₂(110), with 5.2 terminal F and 5.2 bridging F per nm²", "note": "0.9 per nm²; no bond to the surface; counted from a metastable form of the clean slab; its class is unchecked against measurements", "r²SCAN+rVV10": -0.14, "rev-vdW-DF2": -0.11, "RPBE-D3": -0.13, "HSE06-D3": -0.18, "ωB97M-V": -0.15}], "agreement": {"margin": 0.05, "all methods": {"on_each_member's_sign": {"agree": 3, "disagree": 0}, "on_each_pair's_order": {"agree": 2, "disagree": 0, "too_close_to_tell": 1}}, "rev-vdW-DF2 against r²SCAN+rVV10": {"on_each_member's_sign": {"agree": 3, "disagree": 0}, "on_each_pair's_order": {"agree": 2, "disagree": 0, "too_close_to_tell": 1}, "mean_difference": 0.07, "mean_absolute_difference_as_percent_of_the_mean_size": 15.8, "mean_absolute_difference_in_changes_between_members_as_percent_of_their_mean_size": 16.7}, "RPBE-D3 against r²SCAN+rVV10": {"on_each_member's_sign": {"agree": 3, "disagree": 0}, "on_each_pair's_order": {"agree": 2, "disagree": 0, "too_close_to_tell": 1}, "mean_difference": 0.137, "mean_absolute_difference_as_percent_of_the_mean_size": 30.8, "mean_absolute_difference_in_changes_between_members_as_percent_of_their_mean_size": 45.8}, "HSE06-D3 against r²SCAN+rVV10": {"on_each_member's_sign": {"agree": 3, "disagree": 0}, "on_each_pair's_order": {"agree": 2, "disagree": 0, "too_close_to_tell": 1}, "mean_difference": -0.00667, "mean_absolute_difference_as_percent_of_the_mean_size": 4.5, "mean_absolute_difference_in_changes_between_members_as_percent_of_their_mean_size": 12.5}, "ωB97M-V against r²SCAN+rVV10": {"on_each_member's_sign": {"agree": 3, "disagree": 0}, "on_each_pair's_order": {"agree": 2, "disagree": 0, "too_close_to_tell": 1}, "mean_difference": 0.03, "mean_absolute_difference_as_percent_of_the_mean_size": 8.3, "mean_absolute_difference_in_changes_between_members_as_percent_of_their_mean_size": 12.5}}}]}